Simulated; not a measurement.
{"formula": "Ca3EuI8", "space_group": "R-3m", "property": "effective masses", "method": {"name": "r²SCAN+rVV10 without spin–orbit coupling or phonons, as the bare bands' conductivity masses, averaged over each edge's carriers at 300 K", "program": "The DFT code and BoltzTraP2 26.3.1", "known_error": "We have no test on magnets or on bands as narrow as its holes', whose masses depend strongly on the functional, and whose real carriers often hop as small polarons."}, "notes": ["A carrier's mass is the harmonic mean over directions.", "The distance to the next band is the least at one k-point, among the states within 0.1 eV of the edge.", "A density-of-states mass is that of one band with both spins which would hold as many carriers.", "Spin–orbit coupling on its heavy atoms can change the masses markedly.", "The moments are held in their order, which a real crystal may have lost at 300 K. Another order, even of nearly the same energy, can halve or double a heavy mass.", "Values are capped at 50 mₑ. A heavier mass is only rough, and the interpolation's noise can make it far too light.", "r²SCAN+rVV10 puts europium's filled 4f states too high, so the holes here may be theirs where a real crystal's aren't.", "The remaining notes are on the crystal's structure and ground state.", "r²SCAN can make the volume of a compound of divalent Eu 5% too small.", "r²SCAN puts europium's filled 4f states too high, so the real gap may be much wider than r²SCAN's.", "With spin–orbit coupling a gap in r²SCAN+rVV10 is usually too narrow, so it needn't be nearer the real one than the gap without.", "r²SCAN+rVV10 can choose the wrong magnetic order, or give one to a crystal that really has none."], "caution": "Some of these results are doubtful; see the notes after them.", "structure": {"cell": {"a": 9.037, "c": 21.021}, "sites": [["Ca", "9d", 0.5, 0, 0.5], ["Eu", "3b", 0, 0, 0.5], ["I", "6c", 0, 0, 0.2504], ["I", "18h", 0.1622, 0.8378, 0.0817]], "relaxed_in": "r²SCAN+rVV10", "starting_structure": "a guess, made by putting other elements into another crystal's structure, and relaxing or resizing it with learned potentials"}, "values": {"electron_mass_mₑ": 0.7, "electron_masses_by_direction_mₑ": {"in the ab plane": 0.62, "along c": 0.95}, "electron_density_of_states_mass_mₑ": 0.78, "effective_density_of_conduction_states_at_300_K_per_cm3": 1.7e+19, "conduction_bottom_at": "Γ", "distance_to_the_next_conduction_band_of_its_spin_eV": 0.0, "distance_to_the_conduction_bottom_of_the_other_spin_eV": 0.15, "hole_mass_mₑ": "over 50", "hole_masses_by_direction_mₑ": {"in the ab plane": "over 50", "along c": "over 50"}, "hole_density_of_states_mass_mₑ": 33, "effective_density_of_valence_states_at_300_K_per_cm3": 4.8e+21, "valence_top_at": "Γ", "distance_to_the_next_valence_band_of_its_spin_eV": 0.0, "distance_to_the_valence_top_of_the_other_spin_eV": 2.52}, "ground_state": {"method": "r²SCAN+rVV10", "program": "dft", "energy_above_hull_meV_per_atom": 7, "magnetic_order": "ferromagnetic", "kind_of_order_is_decided_in_this_method": false}, "notes_on_the_results": {"notes": ["Two bands of one spin meet at the conduction bottom, to within 5 meV.", "Holes, whose edge lies at Γ: 200 mₑ in the ab plane and 730 along c, with a harmonic mean of 260. Their density-of-states mass, that of one band with both spins which would hold as many carriers as all their valleys do, is 33.2 mₑ. Three bands of one spin meet at the edge, to within 5 meV. The other spin's edge lies about 2.52 eV lower.", "The gap of these bands, 1.20 eV, is well under HSE06's, 3.24, so their edges may be other states than the real ones, or have other shapes.", "The remaining notes are on the crystal's structure and ground state.", "The crystal's relaxation began in space group C2/m with 12 atoms in the primitive cell, and ended within 0.03 Å of the higher symmetry of space group R-3m.", "The magnetic order is undecided, since the lowest states are too close to rank with confidence. The spins lie 8.7 Å or more apart and hardly couple, so they would be paramagnetic at all but the lowest temperatures.", "The gap depends on the order: in r²SCAN+rVV10 and on the same k-points, another state, with opposed spins and no net moment, has a gap that is 0.06 eV wider."]}, "run_times": {"this_property": ["r²SCAN+rVV10 single point with band energies, 6 runs (12 atoms, 98 k-points, spin-polarised): from 16 s (bands at 19 k-points) to 3.1 min (bands at 320 k-points) on 16 vCPUs (Intel Xeon), summing to 8.5 min.", "BoltzTraP2, band interpolation and Boltzmann transport (12 atoms, 13 bands, 329 irreducible k-points): 10 s on 4 vCPUs (Intel Xeon).", "Together these used 2.3 vCPU-hours."]}}